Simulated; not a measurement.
{"formula": "Sc2Ir3In", "space_group": "P-3m1", "property": "Bader charges", "method": {"name": "r²SCAN, with Bader's analysis of the density", "program": "our DFT code", "known_error": "In our tests on over 100 crystals, our DFT code's and VASP's mean charges of an element differed by 0.01 e in the median, and by about 0.3 e at most, in perchlorates, where our DFT code's match a calculation with all the electrons."}, "notes": ["Sites are numbered by element in the order of the structure's list, and are given only where an element's atoms differ by 0.05 e or more.", "A Bader charge is not an oxidation state: in a salt it's usually smaller, and in an alloy it also counts how the atoms share the space.", "Our own script averages the atoms' charges, and gives any maximum of the density on a bond between two like atoms of a non-metal or metalloid to those atoms.", "Electrons between the atoms, as in an electride, count as an atom's unless the density has a maximum there.", "The values leave out spin–orbit coupling."], "structure": {"cell": {"a": 4.537, "c": 11.13}, "sites": [["Sc", "1a", 0, 0, 0], ["Sc", "1b", 0, 0, 0.5], ["Sc", "2d", "1/3", "2/3", 0.1702], ["Ir", "2c", 0, 0, 0.2464], ["Ir", "2d", "1/3", "2/3", 0.4177], ["Ir", "2d", "1/3", "2/3", 0.9197], ["In", "2d", "1/3", "2/3", 0.6671]], "relaxed_in": "r²SCAN", "starting_structure": "a guess, made by putting other elements into another crystal's structure, and relaxing or resizing it with learned potentials"}, "values": {"mean_charges_e": {"Sc": 1.64, "Ir": -1.34, "In": 0.73}, "charges_of_unlike_sites_e": {"Ir1": -1.35, "Ir2": -1.23, "Ir3": -1.44}, "mean_basin_volumes_Å3": {"Sc": 9.3, "Ir": 22.1, "In": 14.3}}, "ground_state": {"method": "r²SCAN", "program": "our DFT code", "energy_above_hull_meV_per_atom": 1, "magnetic_order": "none"}, "run_times": {"this_property": ["Our DFT code, r²SCAN single point with Bader charges (12 atoms, 605 k-points): 43 s on 4 vCPUs (Intel Xeon)."]}}